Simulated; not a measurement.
{"material": "P6₃/mmc Ti(0001) on C2/m MnPS₃(001)", "family": "metals on semiconductors and insulators", "design": {"substrate": "MnPS3", "film": "Ti", "fit": 1}, "method": "One abrupt interface between two stoichiometric slabs in vacuum, at 0 K, with the film strained to the substrate. Indices are on the axes of each space group's standard setting. Each crystal was relaxed beforehand in r²SCAN+rVV10 in VASP. The learned potential PET-MAD ranked its faces and endings, and with D3 chose the arrangement, and but for magnetic metals and some other magnets set the film's thinning and inner displacements and each slab's far face, which DFT holds as they are. r²SCAN+rVV10 in our DFT code (PAW, 480 eV, dipole correction) relaxed up to 6 Å on each side of the interface, and the same atoms of each slab alone, for up to three pairs of endings. The values are those of the pair with the highest work of separation less the cost of its two cuts, which is the potential's less what the bare slabs gain in DFT. Ti, which isn't taken to be a magnet, has no spin as a bare slab in those relaxations. Where that lowers it, the joined cell is also started from the lowest slab's spins, in both directions. Each cell's lowest state counts, and those single points give the energies and the levels. Band edges are those of the unstrained bulk crystals in HSE06, plus any spin–orbit shift, lined up by the atoms' potentials in each slab's middle, and followed to the interface along any field there.", "check_against_measurements": {"summary": "The barriers were compared with published measurements on 249 pairs, whatever face was measured and with a pair's two barriers related by its measured gap, and were 0.45 eV off for electrons and 0.53 for holes (root mean square), with the largest misses on wide gaps. Their differences between two substrates under one metal beat predicting none, though for electrons only narrowly without the gaps of over 5 eV, but those between two metals on one substrate didn't: they were 0.44 eV off against 0.38, though 70% of those measured at 0.2 eV or more had the right sign. The works were compared with those of 62 pairs, mostly from liquid drops on ceramics or glass and then raised by 28% (the median by which the solid metals' calculated surface energies exceed their liquids' measured surface tensions), and were 0.76 J/m² too high on average, most of all on nitrides, SiC and diamond, and their differences were worse than predicting none (1.04 against 0.54 J/m²). The dipole is unchecked. Where two metals' barriers were calculated to differ by 0.65 eV or more, the measured difference was typically a third of that, so a ranking of metals is the calculation's, and may not hold in real contacts. The 25 electron barriers that were calculated at 0.6 eV or less, with 1.5 eV or more for holes, were 0.5 eV too low on average. About a fifth of the library was added after this comparison: most of its magnets, ordered alloys and semimetals, every crystal of over 24 atoms, and those with Pr, Nd or a noble gas. Eleven electron barriers with those metals, seven of them Cr's, were then 0.77 eV off, or 0.43 without Cr on BN, which was 2.2 eV too low. Three more were stopped unfinished.", "properties": {"electron barrier": {"bar": "missed, with an error in a change of substrate of 0.63 eV, against a bar of 0.40 and 1.31 for predicting no change", "least_change_taken_as_resolved": "0.65 eV"}, "hole barrier": {"bar": "missed, with an error in a change of substrate of 0.80 eV, against a bar of 0.40 and 1.71 for predicting no change", "least_change_taken_as_resolved": "0.8 eV"}}, "failed": {"a barrier's change between two metals on one substrate": "an error of 0.44 eV, against a bar of 0.40 and 0.38 for predicting no change", "work of separation": "an error in a change of 1.04 J/m², against a bar of 0.45 and 0.54 for predicting no change"}}, "known_limit": "Against measurements of liquid metals on crystals with a gap, this method's works of separation did worse than predicting no change. They are those of ideal, clean faces, and can be many times the measured ones, above all on diamond, SiC and nitrides.", "warnings": ["HSE06 can miss a magnet's gap by over 1 eV. It makes those of iron(III)'s and chromium(III)'s oxides too wide, and those of manganese(II)'s compounds too narrow.", "Nothing tests how far the two crystals would react in time, or whether this interface could be grown. Other faces, endings or oxygen contents can give very different values."], "caution": "Some of these results are doubtful; see the notes after them.", "substrate": {"formula": "MnPS3", "space_group": "C2/m", "lattice_lengths_A": [6.027, 10.438, 6.794], "face": "(001)", "cells_in_the_ending": 1, "outer_planes_before_relaxing": "S₃, P at 0.5 Å, Mn₂ at 1.6 Å, P at 2.7 Å", "on_the_relaxed_bare_face": "each element's outermost atom lies at a depth of 0.0 Å for S, 0.5 Å for P and 1.6 Å for Mn", "space_group_note": "The group is that without the spins. The cell was relaxed in a magnetic order of lower symmetry.", "hse06_gap_eV": 2.96, "r2scan_rvv10_gap_without_spin_orbit_coupling_eV": 1.91, "spin_orbit_coupling_included": false, "bare_ionisation_energy_eV": 6.66, "bare_electron_affinity_eV": 3.7}, "film": {"formula": "Ti", "space_group": "P6_3/mmc", "lattice_lengths_A": [2.93, 2.93, 4.638], "face": "(0001)", "cells_in_the_ending": 1, "outer_planes_before_relaxing": "Ti, Ti at 2.3 Å", "note": "The lattice lengths are the unstrained crystal's, and the bare levels the strained film's.", "bare_work_function_eV": null}, "fit": "4 cells of Ti(0001) on 1 of MnPS₃(001), with [2-1-10] along [1-10], in 31.5 Å² and 50 atoms; the film is strained by +2.9% and +2.8% in the plane and −1.8% along its normal", "values": {"electron_barrier_eV": 1.34, "hole_barrier_eV": 1.61, "work_of_separation_J_per_m2": 3.89, "shortest_distance_across_A": 2.34, "interface_dipole_eV": null}, "standard_errors": {}, "definitions": {"electron_barrier_eV": "The substrate's conduction edge less the Fermi level.", "hole_barrier_eV": "The Fermi level less the substrate's valence edge.", "work_of_separation_J_per_m2": "The energy to part the interface into two relaxed slabs, with the film still strained.", "shortest_distance_across_A": "The shortest distance between an atom of the substrate and one of the film.", "interface_dipole_eV": "How far joining raises the film's levels against the substrate's, from where a common vacuum level puts them."}, "search": ["the learned potential PET-MAD, with D3's dispersion, relaxed 32 placings, and has a work of separation of 1.80 J/m² for this one", "MnPS₃ ends, before relaxing and in one cell of its face, in S₃, P at 0.5 Å, Mn₂ at 1.6 Å, P at 2.7 Å", "Ti ends, before relaxing and in one cell of its face, in Ti, Ti at 2.3 Å", "the potential has no spin, and was given Mg in place of Mn", "in the search, magnetic MnPS₃ kept its bulk's structure throughout"], "other_endings": [], "bonding": "shortest distance across 2.34 Å (Ti–S, the film's atom first); contacts within 1.17 times their covalent radii and 0.7 Å of both atoms' shortest: Ti–S 28.6 per nm² at 2.34–2.39 Å, Ti–P 9.5 per nm² at 2.40 Å", "magnetism": ["bulk MnPS₃ is antiferromagnetic, with 4.4 µB on Mn, which came lowest from 10 collinear starts in VASP's r²SCAN before it was relaxed, though another nearly ties with it; longer and non-collinear orders weren't tried, and the real crystal's may differ", "in our DFT code, by Hirshfeld's partition and not in VASP's spheres, its magnetic atoms nearest the interface have 4.2 to 4.3 µB on Mn, against 4.4 µB on Mn at the bare face; inside the slab they have 4.4 µB on Mn", "MnPS₃'s cells are counted as magnetic ones, and its slab's moments needn't cancel", "in their lowest states, the joined cell has −4.1 µB, and its parts −8.7"], "moments_of_the_structures_atoms_bohr_magnetons": [-0.0, 0.0, -0.0, -0.0, 4.41, -4.41, -0.0, -0.0, 0.0, -0.0, -0.0, 0.0, -0.0, -0.0, 4.4, -4.4, -0.0, -0.0, 0.0, -0.0, 0.0, 0.0, 0.0, 0.0, 4.27, -4.21, 0.0, -0.0, -0.0, -0.0, -1.26, 0.19, -0.03, -0.0, 0.03, -1.25, 0.19, -0.01, -0.0, 0.09, -1.26, 0.2, -0.03, 0.0, 0.03, -1.26, 0.19, -0.03, -0.0, 0.03], "structure": {"cell_A": [[3.014, -5.219, 0.0], [6.027, 0.0, 0.0], [0.0, 0.0, 40.32]], "symbols": "S S S P Mn Mn P S S S S S S P Mn Mn P S S S S S S P Mn Mn P S S S Ti Ti Ti Ti Ti Ti Ti Ti Ti Ti Ti Ti Ti Ti Ti Ti Ti Ti Ti Ti", "substrate_atoms": 30, "positions_from_the_learned_potential_A": [[6.05, -1.7, 6.51], [3.03, -3.52, 6.51], [3.11, 0.0, 6.51], [5.07, 0.0, 7.03], [2.05, -1.74, 8.12], [5.07, -3.48, 8.12], [5.06, -0.0, 9.22], [1.0, -0.0, 9.73], [7.1, -3.52, 9.74], [4.09, -1.7, 9.74], [2.01, -1.7, 13.0], [5.02, -3.52, 13.0], [5.1, 0.0, 13.01], [1.03, 0.0, 13.52], [4.04, -1.74, 14.62], [7.05, -3.48, 14.62], [1.02, -0.0, 15.72], [2.98, -0.0, 16.23], [3.06, -3.52, 16.24], [6.07, -1.7, 16.24], [3.99, -1.7, 19.5], [7.01, -3.52, 19.5], [1.06, 0.0, 19.51], [3.02, 0.0, 20.02], [6.03, -1.74, 21.12], [3.01, -3.48, 21.12], [3.01, -0.0, 22.21], [4.97, -0.0, 22.73], [5.05, -3.52, 22.73], [2.03, -1.7, 22.73], [1.53, -0.89, 33.81], [3.03, -1.75, 31.69], [1.53, -0.88, 29.37], [3.02, -1.8, 27.02], [1.43, -0.98, 25.0], [3.03, -3.5, 33.81], [4.54, -4.36, 31.69], [3.04, -3.49, 29.37], [4.46, -4.32, 27.03], [3.02, -3.48, 24.48], [4.54, -0.89, 33.81], [6.05, -1.75, 31.69], [4.55, -0.88, 29.37], [6.03, -1.74, 27.26], [4.67, -0.89, 25.0], [6.05, -3.5, 33.81], [7.55, -4.36, 31.69], [6.05, -3.49, 29.37], [7.59, -4.31, 27.02], [5.97, -3.35, 25.0]], "relaxed_positions_A": [[6.05, -1.7, 6.51], [3.03, -3.52, 6.51], [3.11, 0.0, 6.51], [5.07, 0.0, 7.03], [2.05, -1.74, 8.12], [5.07, -3.48, 8.12], [5.06, 0.0, 9.22], [1.0, 0.0, 9.73], [7.1, -3.52, 9.74], [4.09, -1.7, 9.74], [2.01, -1.7, 13.0], [5.02, -3.52, 13.0], [5.1, 0.0, 13.01], [1.03, 0.0, 13.52], [4.04, -1.74, 14.62], [7.05, -3.48, 14.62], [1.02, 0.0, 15.72], [2.98, 0.0, 16.23], [3.06, -3.52, 16.24], [6.07, -1.7, 16.24], [3.94, -1.62, 19.75], [6.97, -3.61, 19.75], [1.15, 0.01, 19.75], [3.02, -0.0, 20.62], [6.03, -1.74, 21.06], [3.01, -3.48, 21.12], [3.02, -0.0, 22.85], [6.01, -0.0, 22.92], [4.54, -2.63, 22.93], [1.52, -2.59, 22.93], [1.5, -0.87, 33.47], [3.01, -1.74, 31.34], [1.51, -0.87, 29.02], [3.01, -1.73, 26.76], [1.51, -0.86, 24.5], [3.01, -3.48, 33.47], [4.52, -4.34, 31.34], [3.02, -3.48, 29.02], [4.53, -4.35, 26.76], [3.02, -3.48, 24.56], [4.52, -0.87, 33.47], [6.02, -1.74, 31.34], [4.52, -0.87, 29.02], [6.03, -1.74, 26.74], [4.52, -0.88, 24.5], [6.02, -3.48, 33.47], [7.53, -4.34, 31.34], [6.03, -3.48, 29.02], [7.53, -4.36, 26.76], [6.04, -3.49, 24.5]], "largest_force_eV_per_A": 0.066}, "spins_of_the_non_magnet": ["from parallel spins, Ti's bare slab keeps up to 1.2 µB on Ti, by Hirshfeld's partition, and 8.7 µB in all, and lies 0.41 J/m² below its state with no spin", "from that slab's spins, the joined cell gains 0.08 J/m²"], "notes_on_the_results": {"warnings": ["The crystals have begun to react or mix, and the values include that. These atoms have lost at least half of their shortest bonds to their own crystal, and are bonded to the other: 1 P of MnPS₃ (from S to Ti) and 3 S of MnPS₃ (from P to Ti).", "The atoms weren't relaxed again with those spins, and only a few collinear starts were tried. r²SCAN often favours magnetism too much, and the real crystal may have none.", "These values can't be compared with those of a calculation that gives Ti no spin.", "The comparison with measurements was made on an earlier build than these single points, and wasn't repeated on theirs."], "why_null": "Values of bare_work_function_eV and interface_dipole_eV that aren't known to be sound are left out."}, "run_times": ["structure search with the learned potential PET-MAD and D3 (50 atoms): 97 s on 16 vCPUs (AMD EPYC).", "r²SCAN+rVV10 potentials and edges of a bulk crystal in our DFT code (10 atoms): 22 s on 16 vCPUs (AMD EPYC).", "HSE06 band edges of a bulk crystal in our DFT code (10 atoms): 52 s on 16 vCPUs (AMD EPYC).", "r²SCAN+rVV10 relaxation of a slab in our DFT code, 3 runs (20 to 50 atoms): 35 to 889 s each on 16 vCPUs (AMD EPYC, Intel Xeon).", "r²SCAN+rVV10 single point of a slab in our DFT code, 3 runs (20 to 50 atoms): 30 to 614 s each on 16 vCPUs (AMD EPYC, Intel Xeon).", "r²SCAN+rVV10 single point of a slab in our DFT code (20 atoms): 54 s on 8 vCPUs (Intel Xeon).", "r²SCAN+rVV10 single point of a slab, with spin, in our DFT code, 3 runs (20 to 30 atoms): 93 to 210 s each on 8 vCPUs (Intel Xeon).", "r²SCAN+rVV10 single point of a slab, with spin, in our DFT code, 3 runs (50 atoms): 230 to 952 s each on 16 vCPUs (Intel Xeon).", "potentials and band edges of a bulk crystal in our DFT code, in r²SCAN+rVV10 (10 atoms): 9 s on 16 vCPUs (Intel Xeon).", "HSE06 band edges of MnPS₃, at listed points and over the zone, in our DFT code (10 atoms): 30 s on 16 vCPUs (AMD EPYC)."]}